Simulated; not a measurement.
{"property": "nucleation of a metal on a surface: a small cluster, flat against heaped", "metal": "Ag", "atoms": 5, "substrate": "Ir(111)", "series": ["Ag clusters on Ir(111), by the number of atoms", "Clusters of 5 atoms on Ir(111), by the metal", "Clusters of 5 Ag atoms, by the substrate"], "slab": "The slab was cut from the bulk crystal, and its lowest 32 atoms are held. Its cell has 64 atoms.", "method": "Plane-wave PAW DFT, with a dipole correction, a 3×3 k-mesh and 0.15 eV of Gaussian smearing, from which the energies are extrapolated to none. r²SCAN+rVV10 (cutoff 570 eV) chose the structures. RPBE (420 eV) and PBEsol (420 eV) relaxed those again wherever they give a value, with no wider search. Each of these has its own lattice constant. In the DFT code each final energy had a search for lower electronic states with collinear spins, which doesn't try every magnetic order. There is no spin–orbit, zero-point or thermal term, and no vibrations were calculated. The free atom is in each method's lowest state, which needn't be the real atom's.", "search": "The learned potentials PET-MAD-S v1.6.0 and PET-OMat-S v1.0.0 (with D3) relaxed 200 random, grown and altered starts, and any that split or came within 4.3 Å of its periodic image was dropped. r²SCAN+rVV10 at 450 eV on a 2×2 k-mesh shifted off Γ began to relax 20 of their low structures, and went on with 8, of which 2 had the full settings. A potential also chose some of the relaxations' steps, but every structure here ends on DFT's own forces (at most 0.06 eV/Å, or 0.08 in the other relaxed methods).", "definitions": "A cluster is heaped if an atom sits on top of others, or stands over 1.2 Å above one and clearly further from the slab, so an upright one counts. Any other is called flat, and can be tilted, puckered or even three-dimensional. Either may be a saddle. One under which a bond of the slab has parted counts apart, as reacted. Reactions, alloying and defects weren't searched for. But for their difference, the energies are of the lower of flat and heaped, and a positive binding is a gain.", "known_errors": "This method missed our own marks against measurements. In r²SCAN+rVV10, dimers' binding on metals had a median error of 47% (0.09 eV; always guessing the measured median gives 34%), too strong in 6 of 14, with the right sign in 10 of 11 changes over 0.1 eV. Lone atoms' binding, nearly all on metals, had a median error of 26% (0.53 eV; always guessing the measured median gives 15%), too strong in 21 of 26, with the right sign in 48 of 62 changes over 0.1 eV. Whether the flat cluster of six is the lower gave the observed wetting in 50 of 59 pairs, and wrongly said 'wets' in 9 and 'does not wet' in 0, while guessing that metals alone are wetted gets 50. No nitride, silica or passivated face was among these. A search of twice the effort from another seed, on 25 random pairs of this sort, ended over 0.1 eV lower for 8 of 129 structures and as much higher for 1 (by at most 1.2 eV, or 11% of that one's binding against free atoms). It found 6 forms that the first hadn't, and missed 3. With a denser mesh (and a metal one layer thicker) or a wider sheet, the binding per atom of 12 clusters of four against free atoms moved by at most 0.09 eV (2%). Heaped less flat moved by at most 0.11 eV (10% of its mean size), but for one case whose new search missed the lowest heap, by 2.0 eV.", "energies_eV": {"heaped less flat, for the whole cluster (positive if flat is lower)": {"r²SCAN+rVV10": 0.6, "RPBE": 0.3, "PBEsol": 0.56}, "binding per atom, against lone adatoms": {"r²SCAN+rVV10": 0.16, "RPBE": 0.04, "PBEsol": 0.16}, "binding of the last atom, against a lone adatom": {"r²SCAN+rVV10": 0.26, "RPBE": 0.07, "PBEsol": 0.27}, "energy per atom over the bulk metal": {"r²SCAN+rVV10": 0.05, "RPBE": -0.06, "PBEsol": 0.06}, "binding per atom, against free atoms": {"r²SCAN+rVV10": 3.12, "RPBE": 2.08, "PBEsol": 3.03}, "binding against two clusters, of 3 and 2 atoms": {"r²SCAN+rVV10": 0.36, "RPBE": 0.1, "PBEsol": 0.38}}, "agreement_on_the_sign": {"heaped less flat, for the whole cluster (positive if flat is lower)": "all 3 methods agree", "binding per atom, against lone adatoms": "too close to tell, as a value is within 0.04 eV of zero"}, "structures_in_r²SCAN+rVV10": {"surface_cell_ang": [[10.84, 0.0], [5.42, 9.39]], "flat": {"shape": "planar", "raised_atoms": 0, "distances_between_neighbours_ang": [2.81, 2.81, 2.82, 2.83, 2.83, 2.85, 2.85], "each_atom's_nearest_in_the_slab_ang": ["Ir 2.72, Ir 2.78, Ir 2.79", "Ir 2.80, Ir 2.80, Ir 2.85", "Ir 2.76, Ir 2.78, Ir 2.82", "Ir 2.76, Ir 2.78, Ir 2.82", "Ir 2.72, Ir 2.78, Ir 2.79"], "heights_over_the_clean_slab's_highest_atom_but_H_ang": [2.27, 2.34, 2.31, 2.31, 2.27], "largest_move_of_a_slab_atom_but_H_ang": 0.05, "bader_charge_e": 0.59, "atoms'_Hirshfeld_moments_muB": [0.0, 0.0, 0.0, 0.0, 0.0], "moment_of_the_cell_muB": 0.0, "work_function_eV": 4.18, "binding_within_the_cluster_lifted_off_and_frozen_eV": 6.7, "binding_of_that_frozen_cluster_to_the_slab_eV": 8.9, "distance_to_its_periodic_image_ang": 5.2, "atoms_from_its_middle_ang": ["Ag 2.81 -0.98 -0.03", "Ag 0.00 -1.00 0.04", "Ag 1.41 1.48 0.01", "Ag -1.41 1.48 0.01", "Ag -2.81 -0.98 -0.03"], "nearest_slab_atoms_ang": ["Ir -4.09 -1.75 -2.30", "Ir 4.09 -1.75 -2.30", "Ir 1.36 3.01 -2.29", "Ir -1.37 3.01 -2.29", "Ir 2.75 0.64 -2.29", "Ir -2.75 0.64 -2.28", "Ir -1.36 -1.77 -2.28", "Ir 1.36 -1.77 -2.28", "Ir 0.00 0.64 -2.29"]}, "heaped": {"shape": "three-dimensional", "raised_atoms": 1, "distances_between_neighbours_ang": [2.76, 2.76, 2.76, 2.76, 2.85, 2.85, 2.93, 2.93], "each_atom's_nearest_in_the_slab_ang": ["Ir 2.75, Ir 2.79, Ir 2.85", "Ir 2.75, Ir 2.77, Ir 2.83", "Ir 4.40", "Ir 2.75, Ir 2.78, Ir 2.85", "Ir 2.75, Ir 2.77, Ir 2.83"], "heights_over_the_clean_slab's_highest_atom_but_H_ang": [2.31, 2.29, 4.15, 2.31, 2.29], "largest_move_of_a_slab_atom_but_H_ang": 0.04, "bader_charge_e": 0.56, "atoms'_Hirshfeld_moments_muB": [0.0, 0.0, 0.0, 0.0, 0.0], "moment_of_the_cell_muB": 0.0, "work_function_eV": 4.26, "binding_within_the_cluster_lifted_off_and_frozen_eV": 6.21, "binding_of_that_frozen_cluster_to_the_slab_eV": 8.78, "distance_to_its_periodic_image_ang": 7.0, "atoms_from_its_middle_ang": ["Ag 1.98 0.50 -0.36", "Ag -0.55 1.97 -0.38", "Ag -0.01 0.00 1.48", "Ag 0.56 -1.97 -0.36", "Ag -1.98 -0.50 -0.38"], "nearest_slab_atoms_ang": ["Ir 0.70 1.19 -2.69", "Ir -0.68 -1.20 -2.69", "Ir -3.40 -1.19 -2.65", "Ir -0.67 3.54 -2.65", "Ir 0.69 -3.55 -2.65", "Ir 3.42 1.18 -2.65", "Ir -2.05 1.19 -2.65", "Ir 2.07 -1.19 -2.65"]}}, "lone_adatom": {"binding_against_the_free_atom_eV": {"r²SCAN+rVV10": 2.96, "RPBE": 2.04, "PBEsol": 2.86}, "in_r²SCAN+rVV10": {"each_atom's_nearest_in_the_slab_ang": ["Ir 2.72, Ir 2.72, Ir 2.72"], "heights_over_the_clean_slab's_highest_atom_but_H_ang": [2.21], "largest_move_of_a_slab_atom_but_H_ang": 0.03, "bader_charge_e": 0.25, "atoms'_Hirshfeld_moments_muB": [0.0], "moment_of_the_cell_muB": 0.0, "work_function_eV": 4.85}}, "free_atom's_unpaired_electrons": {"r²SCAN+rVV10": 1.0, "RPBE": 1.0, "PBEsol": 1.0}, "bulk_metal_cohesive_energy_eV": {"r²SCAN+rVV10": 3.17, "RPBE": 2.02, "PBEsol": 3.09}, "clean_slab_in_r²SCAN+rVV10": {"work_function_eV": 5.57}, "other_runs": "Those of the lone adatom, the clean slab and the other references are in this pair's record of two atoms, and each smaller cluster's in its own.", "run_times": ["search for a cluster's structures on the learned potential PET-MAD-S v1.6.0 (69 atoms): 247 s on 8 vCPUs (Intel Xeon).", "search for a cluster's structures on the learned potential PET-OMat-S v1.0.0 (69 atoms): 233 s on 8 vCPUs (AMD EPYC).", "r²SCAN+rVV10 points of a first look at a cluster (first steps chosen on PET-MAD-S v1.6.0, corrected to them), in the DFT code, 10 runs (69 atoms): 130 to 247 s each on 8 vCPUs (AMD EPYC 9755, Intel Xeon).", "r²SCAN+rVV10 points of a first look at a cluster (first steps chosen on PET-OMat-S v1.0.0, corrected to them), in the DFT code, 10 runs (69 atoms): 113 to 171 s each on 8 vCPUs (AMD EPYC 9755, Intel Xeon).", "r²SCAN+rVV10 points that relax a cluster (first steps chosen on PET-OMat-S v1.0.0, corrected to them), in the DFT code (69 atoms): 127 s on 8 vCPUs (AMD EPYC 9755).", "r²SCAN+rVV10 points that relax a cluster, with the search for lower states (first steps chosen on PET-MAD-S v1.6.0, corrected to them), in the DFT code, 2 runs (69 atoms): 1,748 to 1,752 s each on 16 vCPUs (Intel Xeon, Intel Xeon 6975P-C).", "RPBE points that relax a cluster, with the search for lower states (first steps chosen on PET-MAD-S v1.6.0, corrected to them), in the DFT code, 2 runs (69 atoms): 317 to 582 s each on 16 vCPUs (Intel Xeon).", "PBEsol points that relax a cluster, with the search for lower states (first steps chosen on PET-MAD-S v1.6.0, corrected to them), in the DFT code, 2 runs (69 atoms): 271 to 445 s each on 16 vCPUs (Intel Xeon).", "r²SCAN+rVV10 single points of a cluster lifted off its slab, with the search for lower states, in the DFT code, 2 runs (5 atoms): 151 to 188 s each on 8 vCPUs (AMD EPYC 9755)."]}